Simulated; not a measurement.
{"series": "Wet etching by H₂F₃⁻, with 3 further water molecules: Si–OH, with OH or OSiH₃ on the centre", "what_changes": "the number of OSiH₃ groups on the centre", "about": "These values are gathered from the members' own records, and the series may have further members that aren't given here. A pair of members is compared in the methods that have both. The methods disagree on it if two put it in opposite orders, each by more than any stated margin, and it's otherwise too close to tell if one is within that margin. Signs are counted likewise. A percentage is null where the mean size is within the margin. Agreement between methods doesn't show that they're right.", "quantities": [{"quantity": "the free-energy barrier at 25 °C, in kJ/mol, as the largest rise from the separate reactants, their complex or an intermediate", "methods_and_checks": ["Each cluster is a free molecule, whose name gives the bond that breaks after a dash, or as atoms 1 and 2 of its SMILES, and one step's rate isn't a film's etch rate. The functionals' values are def2-TZVPD single points by PySCF 2.15.1, in SMD water unless another continuum is named, on B3LYP-D4's structures, which a learned potential proposed, and with B3LYP-D4's vibrations. Any CCSD(T) is Psi4 1.11's DLPNO, with MP2's correction to the basis limit and ωB97M-V's solvation. The separate reactants are the cluster alone, and the etchant with its waters, each at 1 mol/L but for water, which is pure. Every method's barrier is along the path whose top is the lowest found by ωB97M-V, though it may start from a minimum beside that path, and every method's highest free energy is on that same path, which needn't be the lowest by the other methods. These calculations missed their check against measurements. ωB97M-V's barriers are 13 kJ/mol (17%) off on average for molecules in water, and order 49 of 53 clearly different pairs rightly, but its differences are about as far off as the measured ones are large. Against films' etch rates it's 27 kJ/mol (30%) off for Si, Ge and their compounds, and 44 (54%) too low for metals' oxides. It orders only 24 of 35 clear pairs of films rightly, and wrongly makes nitride faster than silica in dilute HF, and Ge slower than Si in H₂O₂."], "members": [{"member": "Si(OH)₃–OH", "note": "Associative. Its record lists a doubt.", "ωB97M-V": 45.7, "PBE0-D3(BJ)": 54.4, "LC-ωPBE-D3(BJ)": 54.7, "CCSD(T)": 48.3, "ωB97M-V in C-PCM": 51.9}, {"member": "Si(OSiH₃)(OH)₂–OH", "note": "Associative.", "ωB97M-V": 45.4, "LC-ωPBE-D3(BJ)": 55.5, "ωB97M-V in C-PCM": 47.8}, {"member": "Si(OSiH₃)₂(OH)–OH", "note": "Associative.", "ωB97M-V": 46.3, "PBE0-D3(BJ)": 56.5, "r²SCAN-D4": 46.0, "LC-ωPBE-D3(BJ)": 57.4, "ωB97M-V in C-PCM": 49.1}, {"member": "Si(OSiH₃)₃–OH", "note": "Associative.", "PBE0-D3(BJ)": 62.0, "LC-ωPBE-D3(BJ)": 58.4, "ωB97M-V in C-PCM": 59.0}]}, {"quantity": "the path's highest free energy above the separate reactants at 25 °C, in kJ/mol", "methods_and_checks": ["Each cluster is a free molecule, whose name gives the bond that breaks after a dash, or as atoms 1 and 2 of its SMILES, and one step's rate isn't a film's etch rate. The functionals' values are def2-TZVPD single points by PySCF 2.15.1, in SMD water unless another continuum is named, on B3LYP-D4's structures, which a learned potential proposed, and with B3LYP-D4's vibrations. Any CCSD(T) is Psi4 1.11's DLPNO, with MP2's correction to the basis limit and ωB97M-V's solvation. The separate reactants are the cluster alone, and the etchant with its waters, each at 1 mol/L but for water, which is pure. Every method's barrier is along the path whose top is the lowest found by ωB97M-V, though it may start from a minimum beside that path, and every method's highest free energy is on that same path, which needn't be the lowest by the other methods. These calculations missed their check against measurements. ωB97M-V's barriers are 13 kJ/mol (17%) off on average for molecules in water, and order 49 of 53 clearly different pairs rightly, but its differences are about as far off as the measured ones are large. Against films' etch rates it's 27 kJ/mol (30%) off for Si, Ge and their compounds, and 44 (54%) too low for metals' oxides. It orders only 24 of 35 clear pairs of films rightly, and wrongly makes nitride faster than silica in dilute HF, and Ge slower than Si in H₂O₂."], "members": [{"member": "Si(OH)₃–OH", "ωB97M-V": 45.7, "PBE0-D3(BJ)": 54.4, "LC-ωPBE-D3(BJ)": 54.7, "CCSD(T)": 48.3, "ωB97M-V in C-PCM": 51.9}, {"member": "Si(OSiH₃)(OH)₂–OH", "ωB97M-V": 45.4, "LC-ωPBE-D3(BJ)": 55.5, "ωB97M-V in C-PCM": 47.8}, {"member": "Si(OSiH₃)₂(OH)–OH", "ωB97M-V": 46.3, "PBE0-D3(BJ)": 56.5, "r²SCAN-D4": 46.0, "LC-ωPBE-D3(BJ)": 57.4, "ωB97M-V in C-PCM": 49.1}, {"member": "Si(OSiH₃)₃–OH", "PBE0-D3(BJ)": 62.0, "LC-ωPBE-D3(BJ)": 58.4, "ωB97M-V in C-PCM": 59.0}]}]}